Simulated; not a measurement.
{"series": "Paramagnetic pairs with Be on a site of Si in 4H-SiC, at the charge -2", "what_changes": "its partner (a small v is a vacancy)", "about": "These values are gathered from the members' own records, and the series may have further members that aren't given here. A pair of members is compared in the methods that have both. The methods disagree on it if two put it in opposite orders, each by more than any stated margin, and it's otherwise too close to tell if one is within that margin. Signs are counted likewise. A percentage is null where the mean size is within the margin. Agreement between methods doesn't show that they're right.", "quantities": [{"quantity": "the principal hyperfine coupling of ¹³C, for the shell and along the axis where it's largest in HSE06, in MHz", "methods_and_checks": ["These are calculated by DFT in VASP, in HSE06, a dielectric-dependent PBE0, r²SCAN and PBEsol, all at HSE06's static structure, with no spin–orbit coupling. Even in the hybrids, a small isotropic part can be off by tens of per cent or more for that reason, as each record's tests on radicals show. Each cell has one k-point. For the same spin density a coupling goes as 1/S. Against measured couplings, HSE06's median error in size was 7% for nuclei other than transition-metal guests' own, which passed our check, and 39% for those, which missed it: d³ and d⁵ ions were too small, and the d⁷ and d⁸ ions of Co, Ni and Cu too large."], "members": [{"member": "B_C, S = 1/2", "note": "on the hexagonal site of Si and the quasi-cubic site of C. In PBEsol this coupling differs between the one k-point and a mesh by 12% of the larger.", "HSE06": 24.0, "DD-PBE0": 23.3, "r²SCAN": 27.4, "PBEsol": 21.9}, {"member": "Sc_Si, S = 1/2", "note": "on the hexagonal site of Si and the quasi-cubic site of Si", "HSE06": 186.0, "DD-PBE0": 172.0, "r²SCAN": 226.0, "PBEsol": 141.0}, {"member": "V_Si, S = 1/2", "note": "on the hexagonal site of Si and the quasi-cubic site of Si", "HSE06": -31.3, "DD-PBE0": -27.0, "r²SCAN": -33.0, "PBEsol": -22.2}], "agreement": {"margin": 1.0, "all methods": {"on_each_member's_sign": {"agree": 3, "disagree": 0}, "on_each_pair's_order": {"agree": 3, "disagree": 0}}, "DD-PBE0 against HSE06": {"on_each_member's_sign": {"agree": 3, "disagree": 0}, "on_each_pair's_order": {"agree": 3, "disagree": 0}, "mean_difference": -3.47, "mean_absolute_difference_as_percent_of_the_mean_size": 7.9, "mean_absolute_difference_in_changes_between_members_as_percent_of_their_mean_size": 8.4}, "r²SCAN against HSE06": {"on_each_member's_sign": {"agree": 3, "disagree": 0}, "on_each_pair's_order": {"agree": 3, "disagree": 0}, "mean_difference": 13.9, "mean_absolute_difference_as_percent_of_the_mean_size": 18.7, "mean_absolute_difference_in_changes_between_members_as_percent_of_their_mean_size": 19.2}, "PBEsol against HSE06": {"on_each_member's_sign": {"agree": 3, "disagree": 0}, "on_each_pair's_order": {"agree": 3, "disagree": 0}, "mean_difference": -12.7, "mean_absolute_difference_as_percent_of_the_mean_size": 23.3, "mean_absolute_difference_in_changes_between_members_as_percent_of_their_mean_size": 24.9}}}, {"quantity": "the principal hyperfine coupling of ²⁹Si, for the shell and along the axis where it's largest in HSE06, in MHz", "methods_and_checks": ["These are calculated by DFT in VASP, in HSE06, a dielectric-dependent PBE0, r²SCAN and PBEsol, all at HSE06's static structure, with no spin–orbit coupling. Even in the hybrids, a small isotropic part can be off by tens of per cent or more for that reason, as each record's tests on radicals show. Each cell has one k-point. For the same spin density a coupling goes as 1/S. Against measured couplings, HSE06's median error in size was 7% for nuclei other than transition-metal guests' own, which passed our check, and 39% for those, which missed it: d³ and d⁵ ions were too small, and the d⁷ and d⁸ ions of Co, Ni and Cu too large."], "members": [{"member": "B_C, S = 1/2", "note": "on the hexagonal site of Si and the quasi-cubic site of C", "HSE06": 25.3, "DD-PBE0": 23.1, "r²SCAN": 24.7, "PBEsol": 18.4}, {"member": "Sc_Si, S = 1/2", "note": "on the hexagonal site of Si and the quasi-cubic site of Si", "HSE06": 31.9, "DD-PBE0": 28.2, "r²SCAN": 30.1, "PBEsol": 20.2}, {"member": "V_Si, S = 1/2", "note": "on the hexagonal site of Si and the quasi-cubic site of Si", "HSE06": -29.8, "DD-PBE0": -31.8, "r²SCAN": -34.1, "PBEsol": -36.3}], "agreement": {"margin": 1.0, "all methods": {"on_each_member's_sign": {"agree": 3, "disagree": 0}, "on_each_pair's_order": {"agree": 3, "disagree": 0}}, "DD-PBE0 against HSE06": {"on_each_member's_sign": {"agree": 3, "disagree": 0}, "on_each_pair's_order": {"agree": 3, "disagree": 0}, "mean_difference": -2.63, "mean_absolute_difference_as_percent_of_the_mean_size": 9.1, "mean_absolute_difference_in_changes_between_members_as_percent_of_their_mean_size": 2.8}, "r²SCAN against HSE06": {"on_each_member's_sign": {"agree": 3, "disagree": 0}, "on_each_pair's_order": {"agree": 3, "disagree": 0}, "mean_difference": -2.23, "mean_absolute_difference_as_percent_of_the_mean_size": 7.7, "mean_absolute_difference_in_changes_between_members_as_percent_of_their_mean_size": 6.0}, "PBEsol against HSE06": {"on_each_member's_sign": {"agree": 3, "disagree": 0}, "on_each_pair's_order": {"agree": 3, "disagree": 0}, "mean_difference": -8.37, "mean_absolute_difference_as_percent_of_the_mean_size": 28.9, "mean_absolute_difference_in_changes_between_members_as_percent_of_their_mean_size": 8.4}}}]}